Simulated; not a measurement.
{"property": "how strain changes a point defect's energies", "host": "β-Si3N4", "formula": "Si3N4", "defect": "O on a site of N paired with Si on a site of N", "symbol": "O_N–Si_N", "method": "Plane-wave PAW DFT, in a supercell of 168 sites with one k-point away from Γ, Gaussian smearing of 0.01 eV and no symmetry, at 0 K and without vibrations, dispersion or spin–orbit coupling. Each charge starts from its own lowest site, structure and spin, which a search of many sites, rebonded shapes and random moves had found in r²SCAN and HSE06, without strain and with an older build. HSE06 relaxed the atoms to 0.005 eV/Å without strain, and to 0.01 at each strain of the series. DD-r²SCAN and r²SCAN each moved the atoms again, without strain. Each method has its own lattice and elastic constants, and its cutoff's middle is 510 eV in HSE06, 570 eV in DD-r²SCAN and 570 eV in r²SCAN. DD-r²SCAN is a dielectric-dependent global hybrid on r²SCAN, whose 24.8% of exact exchange is the inverse of r²SCAN's optical permittivity. Each relaxed cell was searched for lower electronic states, with an open shell's net spin held. A strained one starts from the unstrained structure and magnetic order, so another form may come lower under strain. Dipoles come from the stress less the perfect supercell's, averaged over the defect's own symmetry. Charged formation energies have Kumagai and Oba's correction, with r²SCAN's static permittivity and its slope in the strain. Their dipoles take the band edge's own slope, in place of the program's estimated offset.", "known_error": "Against measurements, and as a share of their mean size, HSE06 missed the volumes of 12 dopants in Si, Ge, GaAs and diamond by 20% on average, the pressure shifts of 16 levels in Si, Ge, GaAs and InP by 19%, and the traceless dipoles of 6 defects in Si and diamond by 26%, with every clear sign right. Most of those levels' shifts are largely the band's own. No other host was checked, and so no oxide or nitride.", "definitions": "Strain and stress are positive in tension. The conventional cell's a lies along x and its b in the plane of x and y, and tensors are listed as xx, yy, zz, yz, xz and xy. The elastic dipole is minus the formation energy's slope in the strain, with the atoms' chemical potentials fixed. The relaxation volume is that energy's slope in the pressure, where 1 Å³ is 6.24 meV/GPa. It's the crystal's change of volume at a fixed number of sites. An atom's listed neighbours are only its nearest, and may leave out bonds that are over about a tenth longer. A charged defect's values depend on where its electrons go, and have the Fermi level tied to the valence band's top unless they name the conduction band. Where a strain splits either edge, dipoles and slopes take its mean, while the series takes the highest valence state and the lowest conduction one. Under biaxial strain the crystal is a film on the named plane with a free face, and under uniaxial stress a bar along the named direction with free sides, both by linear elasticity. Slopes are for the printed orientation under each equivalent plane or direction. The series takes at each sign the one that lowers the energy most, as if the defect could turn. Each charge is oriented and turned by itself, so the difference of two charges' printed slopes needn't be a level's. The values hold only for the printed form and its copies under the host's symmetry. Any form on an unlike site or along an unlike bond wasn't strained, though it can lie close in energy and have slopes of the other sign.", "notes": ["By the search it can also take the charge -4 and +2, at which it wasn't strained.", "All the methods share a supercell and k-point that needn't have the host's symmetry. Where an unpaired electron has nearly equal orbitals to choose from, that can pick one or turn the dipole.", "At a biaxial strain of +2% in HSE06, the charge 0 may have changed its form, as an atom moved 0.75 Å and its energy is 101 meV lower than the stresses account for.", "At a biaxial strain of -2% in HSE06, the charge -2 may have changed its form, as an atom moved 0.40 Å."], "host_crystal": {"space_group": "P6_3/m", "a_b_c_Å": {"HSE06": [7.598, 7.598, 2.903], "DD-r²SCAN": [7.566, 7.566, 2.892], "r²SCAN": [7.605, 7.605, 2.906]}, "volume_per_atom_Å3": {"HSE06": 10.36, "DD-r²SCAN": 10.24, "r²SCAN": 10.4}, "bulk_modulus_GPa": {"HSE06": 257, "DD-r²SCAN": 269, "r²SCAN": 254}, "elastic_constants_in_HSE06_GPa": {"C11": 439, "C12": 199, "C13": 116, "C33": 571, "C44": 109, "C66": 120}, "band_gap_eV": {"HSE06": 5.78, "DD-r²SCAN": 7.01, "r²SCAN": 4.99}, "gap_under_pressure_meV_per_GPa": {"HSE06": 13.8, "DD-r²SCAN": 14.1, "r²SCAN": 14.4}, "dipole_to_add_per_unit_charge_for_the_conduction_band_in_HSE06_eV": [-4.3, -4.3, 21.1, 0.0, 0.0, 0.0]}, "states": [{"charge": 0, "net_spin_μB": 0, "structure_in_HSE06": {"point_group_within_0.1_Å": "1", "in_words": "One O has 3 Si at 1.70 to 1.92 Å, and lies 0.27 Å from a site of N, which in the perfect crystal has 3 neighbours at a mean 1.73 Å. One Si lies between the sites, with 3 Si at 2.15 to 2.18 Å. A site of N, which in the perfect crystal has 3 neighbours at a mean 1.73 Å, is empty, with 2 Si at 1.78 to 1.85 Å and 1 Si at 2.02 Å from its middle. The host's other largest moves are N by 0.31 Å.", "nearest_atoms_Å": ["Si 0.29 -0.78 0.52", "O 0.53 1.50 -1.04", "Si 1.39 1.84 -2.47", "Si -0.89 0.20 -1.00", "Si 1.33 1.77 0.57", "Si -0.81 0.29 2.07", "Si -0.63 -2.73 0.50", "N 0.15 -3.17 -1.03"]}, "elastic_dipole_eV": {"HSE06": [3.5, 26.8, 21.3, 0.5, 0.6, 2.0], "DD-r²SCAN": [3.2, 28.5, 22.1, 0.5, 0.6, 2.1], "r²SCAN": [3.4, 27.1, 21.7, 0.5, 0.6, 1.8]}, "relaxation_volume_Å3": {"HSE06": 10.6, "DD-r²SCAN": 10.6, "r²SCAN": 10.9}, "slopes_of_the_formation_energy": {"meV_per_%_of_biaxial_strain": {"(0 0 1)": {"HSE06": -216, "DD-r²SCAN": -229, "r²SCAN": -218}}, "meV_per_%_of_strain_under_uniaxial_stress": {"[1 0 0]": {"HSE06": 103, "DD-r²SCAN": 114, "r²SCAN": 105}, "[1 1 0]": {"HSE06": -169, "DD-r²SCAN": -181, "r²SCAN": -169}, "[0 1 0]": {"HSE06": -121, "DD-r²SCAN": -130, "r²SCAN": -126}}}}, {"charge": -1, "net_spin_μB": 1, "structure_in_HSE06": {"point_group_within_0.04_Å": "1", "in_words": "One O has 2 Si at 1.59 to 1.66 Å, and lies 0.76 Å from a site of N, which in the perfect crystal has 3 neighbours at a mean 1.73 Å. One Si lies between the sites, with 3 Si at 2.17 to 2.19 Å and 1 Si at 2.53 Å. A site of N, which in the perfect crystal has 3 neighbours at a mean 1.73 Å, is empty, with 3 Si at 1.89 to 1.97 Å from its middle. The host's other largest moves are N by 0.38 Å. The largest moments, in μB, are 0.35 on Si, 0.13 on Si and 0.10 on Si.", "nearest_atoms_Å": ["Si 0.39 -0.67 0.62", "O 0.30 1.45 -1.34", "Si 1.46 1.75 -2.39", "Si -0.77 0.24 -0.96", "Si -0.66 0.26 2.30", "Si -0.48 -2.68 0.69", "Si 1.44 1.62 0.92", "N 0.62 1.44 2.45"]}, "Bader_charges_and_volumes_in_HSE06": "O -1.70 e and 12.1 Å³; Si +1.05 e and 15.7 Å³", "elastic_dipole_eV": {"HSE06": [12.3, 23.2, 46.5, 0.8, 4.0, 2.0], "DD-r²SCAN": [12.5, 24.9, 48.4, 0.8, 4.2, 2.3], "r²SCAN": [12.1, 23.8, 46.3, 0.8, 4.0, 2.1]}, "relaxation_volume_Å3": {"HSE06": 16.6, "DD-r²SCAN": 16.6, "r²SCAN": 16.8}, "relaxation_volume_with_the_Fermi_level_at_the_conduction_band_Å3": {"HSE06": 14.4, "DD-r²SCAN": 14.4, "r²SCAN": 14.5}, "slopes_of_the_formation_energy": {"meV_per_%_of_biaxial_strain": {"(0 0 1)": {"HSE06": -165, "DD-r²SCAN": -180, "r²SCAN": -175}}, "meV_per_%_of_strain_under_uniaxial_stress": {"[1 0 0]": {"HSE06": 30, "DD-r²SCAN": 36, "r²SCAN": 33}, "[1 1 0]": {"HSE06": -111, "DD-r²SCAN": -124, "r²SCAN": -117}, "[0 1 0]": {"HSE06": -62, "DD-r²SCAN": -68, "r²SCAN": -67}}}}, {"charge": -2, "net_spin_μB": 0, "structure_in_HSE06": {"point_group_within_0.1_Å": "1", "in_words": "One O lies between the sites, with 2 Si at 1.62 to 1.64 Å. One Si lies between the sites, with 3 Si at 2.17 to 2.19 Å. A site of N, which in the perfect crystal has 3 neighbours at a mean 1.73 Å, is empty, with 2 Si at 1.56 to 1.70 Å and 1 Si at 1.91 Å from its middle. A site of N, which in the perfect crystal has 3 neighbours at a mean 1.73 Å, is empty, with 3 Si at 1.82 to 1.96 Å from its middle. The host's other largest moves are Si by 0.31 Å and N by 0.31 Å.", "nearest_atoms_Å": ["Si 0.33 -1.00 0.79", "O -0.20 1.18 -1.30", "Si 1.37 1.39 -1.74", "Si -0.99 -0.11 -0.70", "Si 1.51 1.41 0.88", "Si -0.67 -0.03 2.47", "Si -0.56 -2.97 0.93", "N 0.19 -3.53 -0.58"]}, "Bader_charges_and_volumes_in_HSE06": "O -1.71 e and 11.0 Å³; Si +1.02 e and 16.2 Å³", "elastic_dipole_eV": {"HSE06": [21.8, 29.1, 28.3, 2.2, 5.2, 2.7], "DD-r²SCAN": [22.8, 31.0, 29.6, 2.4, 5.5, 2.9], "r²SCAN": [22.3, 29.4, 28.9, 2.3, 5.2, 2.5]}, "relaxation_volume_Å3": {"HSE06": 16.4, "DD-r²SCAN": 16.5, "r²SCAN": 16.9}, "relaxation_volume_with_the_Fermi_level_at_the_conduction_band_Å3": {"HSE06": 12.0, "DD-r²SCAN": 12.0, "r²SCAN": 12.3}, "slopes_of_the_formation_energy": {"meV_per_%_of_biaxial_strain": {"(0 0 1)": {"HSE06": -394, "DD-r²SCAN": -419, "r²SCAN": -402}}, "meV_per_%_of_strain_under_uniaxial_stress": {"[1 0 0]": {"HSE06": -61, "DD-r²SCAN": -62, "r²SCAN": -66}, "[1 1 0]": {"HSE06": -173, "DD-r²SCAN": -185, "r²SCAN": -172}, "[0 1 0]": {"HSE06": -107, "DD-r²SCAN": -114, "r²SCAN": -111}}}}], "levels": [{"transition": "(0/-1)", "above_the_valence_band_eV": {"HSE06": 3.97, "DD-r²SCAN": 4.53, "r²SCAN": 3.26}, "growth_of_its_distance_from_the_valence_band_meV_per_GPa": {"HSE06": 37, "DD-r²SCAN": 38, "r²SCAN": 37}, "growth_of_its_distance_from_the_conduction_band_meV_per_GPa": {"HSE06": -24, "DD-r²SCAN": -23, "r²SCAN": -23}}, {"transition": "(-1/-2)", "above_the_valence_band_eV": {"HSE06": 4.32, "DD-r²SCAN": 5.07, "r²SCAN": 3.77}, "growth_of_its_distance_from_the_valence_band_meV_per_GPa": {"HSE06": -1, "DD-r²SCAN": -1, "r²SCAN": 0}, "growth_of_its_distance_from_the_conduction_band_meV_per_GPa": {"HSE06": 15, "DD-r²SCAN": 15, "r²SCAN": 14}}], "agreement_of_the_methods": "Each of the defect's volumes and slopes has 3 methods. Of the 20 that aren't close to zero, they agree on every sign, and their range is a median 7% of the largest size. They agree on the order of the charges' volumes.", "series_in_HSE06": {"hydrostatic_pressure": {"volume_change_%": [-1.5, 0.0, 1.5], "pressure_GPa": [3.96, 0.0, -3.74], "band_gap_eV": [5.837, 5.784, 5.731], "charge_0": {"change_in_formation_energy_meV": [249, 0, -261], "mean_distance_from_O_to_its_2_nearest_Si_Å": [1.75, 1.759, 1.767], "mean_distance_from_Si_to_its_3_nearest_Si_Å": [2.163, 2.167, 2.17]}, "charge_-1": {"change_in_formation_energy_meV": [392, 0, -403], "mean_distance_from_O_to_its_2_nearest_Si_Å": [1.625, 1.626, 1.627], "mean_distance_from_Si_to_its_3_nearest_Si_Å": [2.178, 2.182, 2.187]}, "charge_-2": {"change_in_formation_energy_meV": [382, 0, -400], "mean_distance_from_O_to_its_2_nearest_Si_Å": [1.632, 1.631, 1.63], "mean_distance_from_Si_to_its_3_nearest_Si_Å": [2.176, 2.179, 2.183]}, "(0/-1)_above_the_valence_band_eV": [4.111, 3.968, 3.825], "(-1/-2)_above_the_valence_band_eV": [4.305, 4.316, 4.319]}, "biaxial_strain_on_(0 0 1)": {"strain_%": [-2.0, -1.0, 0.0, 1.0, 2.0], "stress_GPa": [-12.24, -6.02, 0.0, 5.8, 11.34], "volume_change_per_unit_strain": 1.59, "band_gap_eV": [5.433, 5.61, 5.784, 5.918, 5.763], "rise_of_the_valence_top_beyond_its_mean_slope_meV": [2, 1, 0, 1, 4], "charge_0": {"change_in_formation_energy_meV": [363, 199, 0, -234, -657], "mean_distance_from_O_to_its_2_nearest_Si_Å": [1.775, 1.767, 1.759, 1.744, 1.646], "mean_distance_from_Si_to_its_3_nearest_Si_Å": [2.163, 2.164, 2.167, 2.17, 2.181]}, "charge_-1": {"change_in_formation_energy_meV": [297, 157, 0, -174, -371], "mean_distance_from_O_to_its_2_nearest_Si_Å": [1.618, 1.622, 1.626, 1.63, 1.635], "mean_distance_from_Si_to_its_3_nearest_Si_Å": [2.17, 2.176, 2.182, 2.188, 2.193]}, "charge_-2": {"change_in_formation_energy_meV": [695, 382, 0, -406, -839], "mean_distance_from_O_to_its_2_nearest_Si_Å": [1.597, 1.624, 1.631, 1.637, 1.643], "mean_distance_from_Si_to_its_3_nearest_Si_Å": [2.172, 2.176, 2.179, 2.183, 2.187]}, "(0/-1)_above_the_valence_band_eV": [3.901, 3.926, 3.968, 4.027, 4.254], "(-1/-2)_above_the_valence_band_eV": [4.714, 4.54, 4.316, 4.084, 3.848], "notes": ["At +2%, the two levels of the charge -1 are in reverse order, so it isn't stable at any Fermi level there."]}, "uniaxial_stress_along_[1 0 0]_unless_another_is_named": {"strain_%": [-1.0, 0.0, 1.0], "stress_GPa": [-3.38, 0.0, 3.43], "volume_change_per_unit_strain": 0.46, "band_gap_eV": [5.732, 5.784, 5.831], "charge_0": {"direction": ["[1 0 0]", null, "[1 1 0]"], "change_in_formation_energy_meV": [-108, 0, -177], "mean_distance_from_O_to_its_2_nearest_Si_Å": [1.756, 1.759, 1.753], "mean_distance_from_Si_to_its_3_nearest_Si_Å": [2.167, 2.167, 2.169]}, "charge_-1": {"direction": ["[1 0 0]", null, "[1 1 0]"], "change_in_formation_energy_meV": [-35, 0, -115], "mean_distance_from_O_to_its_2_nearest_Si_Å": [1.624, 1.626, 1.627], "mean_distance_from_Si_to_its_3_nearest_Si_Å": [2.181, 2.182, 2.185]}, "charge_-2": {"direction": ["[1 0 0]", null, "[1 1 0]"], "change_in_formation_energy_meV": [53, 0, -179], "mean_distance_from_O_to_its_2_nearest_Si_Å": [1.626, 1.631, 1.631], "mean_distance_from_Si_to_its_3_nearest_Si_Å": [2.181, 2.179, 2.183]}, "(0/-1)_above_the_valence_band_eV": [4.041, 3.968, 4.03], "(-1/-2)_above_the_valence_band_eV": [4.404, 4.316, 4.252]}}, "run_times": ["HSE06 relaxation and search for lower states of the perfect supercell, in the DFT code (168 atoms): 25 s on one H200.", "HSE06 relaxation and search for lower states, in the DFT code, 4 runs (168 atoms): 26 to 37 s each on one H100.", "HSE06 relaxations and searches for lower states under strain of the perfect supercell, in the DFT code, 3 runs (168 atoms): 36 to 72 s each on one H200.", "HSE06 relaxations and searches for lower states under strain of the perfect supercell, in the DFT code (168 atoms): 38 s on one H100.", "HSE06 relaxations and searches for lower states under strain, in the DFT code, 3 runs (168 atoms): 156 to 218 s each on one H100.", "DD-r²SCAN relaxation and search for lower states of the perfect supercell, in the DFT code (168 atoms): 33 s on one H100.", "DD-r²SCAN relaxation and search for lower states, in the DFT code, 3 runs (168 atoms): 33 to 46 s each on one H100.", "r²SCAN relaxation and search for lower states of the perfect supercell, in the DFT code (168 atoms): 95 s on 8 vCPUs (AMD EPYC).", "r²SCAN relaxation and search for lower states, in the DFT code, 3 runs (168 atoms): 169 to 192 s each on 8 vCPUs (Intel Xeon)."]}